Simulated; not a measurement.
{"series": "Ions by the loss of X from VCl3X, in the gas", "what_changes": "the ligand X", "about": "These values are gathered from the members' own records, and the series may have further members that aren't given here. A pair of members is compared in the methods that have both. The methods disagree on it if two put it in opposite orders, each by more than any stated margin, and it's otherwise too close to tell if one is within that margin. Signs are counted likewise. A percentage is null where the mean size is within the margin. Agreement between methods doesn't show that they're right.", "quantities": [{"quantity": "the threshold at 0 K of dissociative attachment, with the electron on what is lost, in eV", "methods_and_checks": ["A threshold is the least energy that an electron has to bring for the parts at rest, with no barrier or resonance calculated, and a negative one means that the step gives out energy. Single points in PySCF, in a triple-zeta basis with diffuse functions (quadruple zeta for CCSD(T)), on ωB97X-D3(BJ) structures, with a shared spin–orbit shift and, unless the value is vertical, zero-point energy. A member may never have been made. Each ion has the lowest form that any start reached. Other isomers weren't searched for, and may lie lower. Thresholds of attachment aren't checked against measurements."], "members": [{"member": "e⁻ + VEtCl3 → VCl3 + C2H5⁻ (X = Et)", "note": "In the reference determinant of B2GP-PLYP-D3(BJ), VEtCl3 is a mixture of spins (⟨S²⟩ is 0.95, against 0.75 for a pure doublet), which makes B2GP-PLYP-D3(BJ) less sure.", "ωB97M-V": 1.83, "PBE0-D3(BJ)": 2.02, "r²SCAN-D4": 2.26, "B2GP-PLYP-D3(BJ)": 2.01, "CCSD(T)": 2.13}, {"member": "e⁻ + V(iPr)Cl3 → VCl3 + iPr⁻ (X = iPr, isopropyl)", "note": "In the reference determinant of B2GP-PLYP-D3(BJ), V(iPr)Cl3 is a mixture of spins (⟨S²⟩ is 1.06, against 0.75 for a pure doublet), which makes B2GP-PLYP-D3(BJ) less sure.", "ωB97M-V": 1.83, "PBE0-D3(BJ)": 1.98, "r²SCAN-D4": 2.19, "B2GP-PLYP-D3(BJ)": 1.88, "CCSD(T)": 2.14}, {"member": "e⁻ + V(tBu)Cl3 → VCl3 + tBu⁻ (X = tBu, tert-butyl)", "note": "V(tBu)Cl3 has 1 further V–C contact at a bonding distance (2.40 Å) and 1 further V–H contact at a bonding distance (2.08 Å). In the reference determinant of B2GP-PLYP-D3(BJ), V(tBu)Cl3 is a mixture of spins (⟨S²⟩ is 1.13, against 0.75 for a pure doublet), which makes B2GP-PLYP-D3(BJ) less sure.", "ωB97M-V": 1.7, "PBE0-D3(BJ)": 1.8, "r²SCAN-D4": 1.96, "B2GP-PLYP-D3(BJ)": 1.62}, {"member": "e⁻ + V(CF3)Cl3 → VCl3 + CF3⁻ (X = CF3, trifluoromethyl)", "ωB97M-V": -0.33, "PBE0-D3(BJ)": -0.03, "r²SCAN-D4": 0.31, "B2GP-PLYP-D3(BJ)": 0.1}, {"member": "e⁻ + V(vinyl)Cl3 → VCl3 + C2H3⁻ (X = vinyl, vinyl)", "note": "ωB97M-V is 0.39 eV from CCSD(T) for this value, so the main value is unsure.", "ωB97M-V": 1.27, "PBE0-D3(BJ)": 1.55, "r²SCAN-D4": 1.82, "B2GP-PLYP-D3(BJ)": 1.76, "CCSD(T)": 1.66}, {"member": "e⁻ + VPhCl3 → VCl3 + Ph⁻ (X = Ph)", "note": "ωB97M-V lies 0.31 eV outside the other functionals' range for this value, so the main value is unsure. In smaller compounds of transition metals where it did so, CCSD(T) usually lay towards the others.", "ωB97M-V": 0.94, "PBE0-D3(BJ)": 1.25, "r²SCAN-D4": 1.52, "B2GP-PLYP-D3(BJ)": 1.51}, {"member": "e⁻ + V(SiH3)Cl3 → VCl3 + SiH3⁻ (X = SiH3, silyl)", "note": "In the reference determinant of B2GP-PLYP-D3(BJ), V(SiH3)Cl3 is a mixture of spins (⟨S²⟩ is 1.07, against 0.75 for a pure doublet), which makes B2GP-PLYP-D3(BJ) less sure.", "ωB97M-V": -0.09, "PBE0-D3(BJ)": 0.03, "r²SCAN-D4": 0.23, "B2GP-PLYP-D3(BJ)": 0.08, "CCSD(T)": 0.18}, {"member": "e⁻ + V(SiMe3)Cl3 → VCl3 + SiMe3⁻ (X = SiMe3, trimethylsilyl)", "note": "In the reference determinant of B2GP-PLYP-D3(BJ), V(SiMe3)Cl3 is a mixture of spins (⟨S²⟩ is 1.12, against 0.75 for a pure doublet), which makes B2GP-PLYP-D3(BJ) less sure.", "ωB97M-V": 0.81, "PBE0-D3(BJ)": 0.92, "r²SCAN-D4": 1.06, "B2GP-PLYP-D3(BJ)": 0.85}, {"member": "e⁻ + VCl4 → VCl3 + Cl⁻ (X = Cl)", "note": "ωB97M-V is 0.42 eV from CCSD(T) for this value, so the main value is unsure. CCSD(T) is unsure, since its triples move it by 0.79 eV for this value.", "ωB97M-V": -0.75, "PBE0-D3(BJ)": -0.5, "r²SCAN-D4": -0.1, "B2GP-PLYP-D3(BJ)": -0.17, "CCSD(T)": -0.33}, {"member": "e⁻ + VCl3I → VCl3 + I⁻ (X = I)", "note": "ωB97M-V is 0.49 eV from CCSD(T) for this value, so the main value is unsure. CCSD(T) is unsure, since its triples move it by 0.91 eV for this value.", "ωB97M-V": -1.57, "PBE0-D3(BJ)": -1.25, "r²SCAN-D4": -0.89, "B2GP-PLYP-D3(BJ)": -0.75, "CCSD(T)": -1.08}, {"member": "e⁻ + VCl3(NCO) → VCl3 + NCO⁻ (X = NCO, isocyanato)", "note": "ωB97M-V is 0.37 eV from CCSD(T) for this value, so the main value is unsure. CCSD(T) is unsure, since its triples move it by 0.75 eV for this value.", "ωB97M-V": -0.5, "PBE0-D3(BJ)": -0.2, "r²SCAN-D4": 0.19, "B2GP-PLYP-D3(BJ)": 0.03, "CCSD(T)": -0.14}, {"member": "e⁻ + VCl3(NHMe) → VCl3 + NHMe⁻ (X = NHMe, methylamido)", "note": "ωB97M-V is 0.45 eV from CCSD(T) for this value, so the main value is unsure. CCSD(T) is unsure, since its triples move it by 0.63 eV for this value. Its own record has more doubts.", "ωB97M-V": 2.28, "PBE0-D3(BJ)": 2.5, "r²SCAN-D4": 2.8, "B2GP-PLYP-D3(BJ)": 2.13, "CCSD(T)": 2.73}, {"member": "e⁻ + VCl3(NHtBu) → VCl3 + NHtBu⁻ (X = NHtBu, tert-butylamido)", "note": "In the reference determinant of B2GP-PLYP-D3(BJ), VCl3(NHtBu) is a mixture of spins (⟨S²⟩ is 1.34, against 0.75 for a pure doublet), which makes B2GP-PLYP-D3(BJ) less sure.", "ωB97M-V": 2.02, "PBE0-D3(BJ)": 2.26, "r²SCAN-D4": 2.5, "B2GP-PLYP-D3(BJ)": 1.81}, {"member": "e⁻ + VCl3(NMe2) → VCl3 + NMe2⁻ (X = NMe2, dimethylamido)", "note": "ωB97M-V is 0.45 eV from CCSD(T) for this value, so the main value is unsure. In the reference determinant of CCSD(T), VCl3(NMe2) is a mixture of spins (⟨S²⟩ is 1.02, against 0.75 for a pure doublet), which makes CCSD(T) and B2GP-PLYP-D3(BJ) less sure.", "ωB97M-V": 2.08, "PBE0-D3(BJ)": 2.27, "r²SCAN-D4": 2.54, "B2GP-PLYP-D3(BJ)": 1.82, "CCSD(T)": 2.52}, {"member": "e⁻ + VCl3(NEt2) → VCl3 + NEt2⁻ (X = NEt2, diethylamido)", "note": "In the reference determinant of B2GP-PLYP-D3(BJ), VCl3(NEt2) is a mixture of spins (⟨S²⟩ is 1.44, against 0.75 for a pure doublet), which makes B2GP-PLYP-D3(BJ) less sure.", "ωB97M-V": 1.9, "PBE0-D3(BJ)": 2.09, "r²SCAN-D4": 2.33, "B2GP-PLYP-D3(BJ)": 1.63}, {"member": "e⁻ + VCl3(NiPr2) → VCl3 + NiPr2⁻ (X = NiPr2, diisopropylamido)", "note": "In the reference determinant of B2GP-PLYP-D3(BJ), VCl3(NiPr2) is a mixture of spins (⟨S²⟩ is 1.44, against 0.75 for a pure doublet), which makes B2GP-PLYP-D3(BJ) less sure.", "ωB97M-V": 1.9, "PBE0-D3(BJ)": 2.11, "r²SCAN-D4": 2.33, "B2GP-PLYP-D3(BJ)": 1.64}, {"member": "e⁻ + VCl3(OEt) → VCl3 + OEt⁻ (X = OEt, ethoxo)", "note": "ωB97M-V is 0.43 eV from CCSD(T) for this value, so the main value is unsure. CCSD(T) is unsure, since its triples move it by 0.66 eV for this value.", "ωB97M-V": 1.53, "PBE0-D3(BJ)": 1.67, "r²SCAN-D4": 2.01, "B2GP-PLYP-D3(BJ)": 2.05, "CCSD(T)": 1.96}, {"member": "e⁻ + VCl3(OtBu) → VCl3 + OtBu⁻ (X = OtBu, tert-butoxo)", "ωB97M-V": 1.49, "PBE0-D3(BJ)": 1.66, "r²SCAN-D4": 1.96, "B2GP-PLYP-D3(BJ)": 2.03}, {"member": "e⁻ + VCl3(OSiMe3) → VCl3 + OSiMe3⁻ (X = OSiMe3, trimethylsiloxo)", "ωB97M-V": 0.96, "PBE0-D3(BJ)": 1.18, "r²SCAN-D4": 1.46, "B2GP-PLYP-D3(BJ)": 1.46}, {"member": "e⁻ + VCl3(SH) → VCl3 + SH⁻ (X = SH, sulfanyl)", "note": "ωB97M-V is 0.47 eV from CCSD(T) for this value, so the main value is unsure. CCSD(T) is unsure, since its triples move it by 0.83 eV for this value.", "ωB97M-V": -0.24, "PBE0-D3(BJ)": 0.05, "r²SCAN-D4": 0.42, "B2GP-PLYP-D3(BJ)": 0.45, "CCSD(T)": 0.23}, {"member": "e⁻ + VCl3(SMe) → VCl3 + SMe⁻ (X = SMe, methanethiolato)", "note": "ωB97M-V is 0.53 eV from CCSD(T) for this value, so the main value is unsure. CCSD(T) is unsure, since its triples move it by 0.87 eV for this value.", "ωB97M-V": 0.21, "PBE0-D3(BJ)": 0.54, "r²SCAN-D4": 0.92, "B2GP-PLYP-D3(BJ)": 0.98, "CCSD(T)": 0.74}], "agreement": {"margin": 0.05, "all methods": {"on_each_member's_sign": {"agree": 17, "disagree": 4}, "on_each_pair's_order": {"agree": 173, "disagree": 26, "too_close_to_tell": 11}}, "PBE0-D3(BJ) against ωB97M-V": {"on_each_member's_sign": {"agree": 18, "disagree": 0, "too_close_to_tell": 3}, "on_each_pair's_order": {"agree": 204, "disagree": 0, "too_close_to_tell": 6}, "mean_difference": 0.22, "mean_absolute_difference_as_percent_of_the_mean_size": 17.7, "mean_absolute_difference_in_changes_between_members_as_percent_of_their_mean_size": 6.7}, "r²SCAN-D4 against ωB97M-V": {"on_each_member's_sign": {"agree": 17, "disagree": 4}, "on_each_pair's_order": {"agree": 200, "disagree": 2, "too_close_to_tell": 8}, "mean_difference": 0.502, "mean_absolute_difference_as_percent_of_the_mean_size": 40.2, "mean_absolute_difference_in_changes_between_members_as_percent_of_their_mean_size": 12.6}, "B2GP-PLYP-D3(BJ) against ωB97M-V": {"on_each_member's_sign": {"agree": 17, "disagree": 3, "too_close_to_tell": 1}, "on_each_pair's_order": {"agree": 173, "disagree": 25, "too_close_to_tell": 12}, "mean_difference": 0.269, "mean_absolute_difference_as_percent_of_the_mean_size": 30.9, "mean_absolute_difference_in_changes_between_members_as_percent_of_their_mean_size": 33.9}, "CCSD(T) against ωB97M-V": {"on_each_member's_sign": {"agree": 10, "disagree": 2}, "on_each_pair's_order": {"agree": 64, "disagree": 0, "too_close_to_tell": 2}, "mean_difference": 0.405, "mean_absolute_difference_as_percent_of_the_mean_size": 34.3, "mean_absolute_difference_in_changes_between_members_as_percent_of_their_mean_size": 6.3}}}]}